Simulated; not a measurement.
{"material": "R-3m RbNdSe₂(0001) on Fm-3m Cs₂ZrCl₆(111)", "family": "junctions of semiconductors and insulators", "design": {"substrate": "Cs2ZrCl6", "film": "RbNdSe2", "fit": 1}, "method": "One abrupt interface between two stoichiometric slabs in vacuum, at 0 K, with the film strained to the substrate. Indices are on the axes of each space group's standard setting. Each crystal was relaxed beforehand in r²SCAN+rVV10 in VASP. The learned potential PET-MAD ranked its faces and endings, and with D3 chose the arrangement, and but for magnetic metals and some other magnets set the film's thinning and inner displacements and each slab's far face, which DFT holds as they are. r²SCAN+rVV10 in our DFT code (PAW, 480 eV, dipole correction) relaxed up to 6 Å on each side of the interface, and the same atoms of each slab alone, for up to three pairs of endings. The values are those of the pair with the highest work of separation less the cost of its two cuts, which is the potential's less what the bare slabs gain in DFT. Band edges are those of the unstrained bulk crystals in HSE06, plus any spin–orbit shift from r²SCAN in VASP, lined up by the atoms' potentials in each slab's middle, and followed to the interface along any field there.", "check_against_measurements": {"summary": "The valence offsets were compared with published measurements on 103 pairs, whatever face was measured, and the conduction offsets on 40, many of them derived from measured gaps. They were 0.91 and 0.93 eV off (root mean square). Half of the valence offsets were within 0.38 eV, but 19 missed by over 1 eV, and the worst by 3.9 eV. Sorted afterwards, those with a face that is said to be made neutral by a partly filled plane, or with a warning of a field, did no better than predicting no change, and those with a gap of over 6 eV were about 1.2 eV off. The work and the dipole are unchecked. About a fifth of the library was added after this comparison: most of its magnets, ordered alloys and semimetals, every crystal of over 24 atoms, and those with Pr, Nd or a noble gas.", "properties": {"valence offset": {"bar": "missed, with a mean error in a change of 0.92 eV, against a bar of 0.35 and 1.76 for predicting no change", "least_change_taken_as_resolved": "0.95 eV"}, "conduction offset": {"bar": "missed, with a mean error in a change of 0.70 eV, against a bar of 0.35 and 1.42 for predicting no change", "least_change_taken_as_resolved": "0.95 eV"}}}, "known_limit": "Our DFT code often warns that a k-mesh, which is shifted off Γ, lacks the crystal's symmetry. For 107 bulk crystals with that warning, the HSE06 gaps were within 0.1 eV of VASP's. Its effect on the slabs is untested.", "warnings": ["The 4f electrons of Nd are held in the core, as for a trivalent atom, by pslibrary's PAW files with an added f projector that was set by agreement with VASP.", "In real RbNdSe₂, 4f levels can lie inside this gap, which may then be narrower, and neither code has them.", "Nothing tests how far the two crystals would react in time, or whether this interface could be grown. Other faces, endings or oxygen contents can give very different values."], "caution": "Some of these results are doubtful; see the notes after them.", "substrate": {"formula": "Cs2ZrCl6", "space_group": "Fm-3m", "lattice_lengths_A": [10.317, 10.317, 10.317], "face": "(111)", "cells_in_the_ending": 1, "outer_planes_before_relaxing": "CsCl₃, Zr at 1.5 Å, CsCl₃ at 2.9 Å", "on_the_relaxed_bare_face": "each element's outermost atom lies at a depth of 0.0 Å for Cl, 0.1 Å for Cs and 1.4 Å for Zr", "hse06_gap_eV": 4.92, "r2scan_rvv10_gap_without_spin_orbit_coupling_eV": 4.04, "spin_orbit_coupling_included": true, "bare_ionisation_energy_eV": 7.65, "bare_electron_affinity_eV": 2.73}, "film": {"formula": "RbNdSe2", "space_group": "R-3m", "lattice_lengths_A": [4.344, 4.344, 23.773], "face": "(0001)", "cells_in_the_ending": 2, "outer_planes_before_relaxing": "Rb, Se₂ at 2.4 Å", "on_the_relaxed_bare_face": "each element's outermost atom lies at a depth of 0.0 Å for Rb, 2.0 Å for Se and 3.7 Å for Nd", "note": "The lattice lengths are the unstrained crystal's, and the bare levels the strained film's.", "hse06_gap_eV": 2.51, "r2scan_rvv10_gap_without_spin_orbit_coupling_eV": 2.18, "spin_orbit_coupling_included": true, "bare_ionisation_energy_eV": 1.91, "bare_electron_affinity_eV": -0.6}, "fit": "6 cells of RbNdSe₂(0001) on 2 of Cs₂ZrCl₆(111), with [1-100] along [10-1], in 92.2 Å² and 144 atoms; the film is strained by −3.0% and −3.0% in the plane and +2.5% along its normal", "values": {"valence_offset_eV": 4.08, "conduction_offset_eV": 1.66, "work_of_separation_J_per_m2": 0.39, "shortest_distance_across_A": 3.28, "interface_dipole_eV": -1.66, "alignment": "staggered (type II), with the lower conduction edge in Cs₂ZrCl₆ and the higher valence edge in RbNdSe₂"}, "standard_errors": {}, "definitions": {"valence_offset_eV": "The film's valence edge less the substrate's.", "conduction_offset_eV": "The film's conduction edge less the substrate's.", "work_of_separation_J_per_m2": "The energy to part the interface into two relaxed slabs, with the film still strained.", "shortest_distance_across_A": "The shortest distance between an atom of the substrate and one of the film.", "interface_dipole_eV": "How far joining raises the film's levels against the substrate's, from where a common vacuum level puts them."}, "search": ["the learned potential PET-MAD, with D3's dispersion, relaxed 32 placings, and has a work of separation of 0.47 J/m² for this one", "Cs₂ZrCl₆ ends, before relaxing and in one cell of its face, in CsCl₃, Zr at 1.5 Å, CsCl₃ at 2.9 Å", "RbNdSe₂(0001) is made neutral by a partly filled outer plane, and ends, before relaxing and in 2 cells of its face, in Rb, Se₂ at 2.4 Å", "the potential has no spin, and was given La in place of Nd"], "other_endings": [], "bonding": "shortest distance across 3.28 Å (Rb–Cl, the film's atom first); contacts within 1.17 times their covalent radii and 0.7 Å of both atoms' shortest: Rb–Cl 9.8 per nm² at 3.28–3.44 Å, Se–Cs 3.3 per nm² at 3.46–3.74 Å", "structure": {"cell_A": [[7.295, 0.0, 0.0], [0.0, 12.636, 0.0], [0.0, 0.0, 60.48]], "symbols": "Cs Cl Cl Cl Zr Cl Cl Cl Cs Cs Cl Cl Cl Zr Cl Cl Cl Cs Cs Cl Cl Cl Zr Cl Cl Cl Cs Cs Cl Cl Cl Zr Cl Cl Cl Cs Cs Cl Cl Cl Zr Cl Cl Cl Cs Cs Cl Cl Cl Zr Cl Cl Cl Cs Cs Cl Cl Cl Zr Cl Cl Cl Cs Cs Cl Cl Cl Zr Cl Cl Cl Cs Rb Se Se Nd Nd Se Se Rb Rb Se Se Nd Nd Se Se Rb Rb Se Se Nd Nd Se Se Rb Rb Se Se Nd Nd Se Se Rb Rb Se Se Nd Nd Se Se Rb Rb Se Se Nd Nd Se Se Rb Rb Se Se Nd Nd Se Se Rb Rb Se Se Nd Nd Se Se Rb Rb Se Se Nd Nd Se Se Rb", "substrate_atoms": 72, "positions_from_the_learned_potential_A": [[0.0, 4.21, 6.64], [5.53, 1.02, 6.59], [3.65, 4.29, 6.59], [1.76, 1.02, 6.59], [3.65, 6.32, 7.98], [5.38, 5.32, 9.44], [7.29, 2.01, 9.45], [1.91, 5.32, 9.44], [3.65, 2.11, 9.55], [3.65, 6.32, 12.53], [1.9, 3.12, 12.59], [3.65, 0.09, 12.59], [5.4, 3.12, 12.59], [3.65, 2.11, 14.02], [5.4, 1.1, 15.45], [3.65, 4.13, 15.45], [1.9, 1.1, 15.45], [0.0, 4.21, 15.51], [3.65, 2.11, 18.49], [5.55, 5.22, 18.55], [7.3, 2.19, 18.55], [1.75, 5.22, 18.55], [0.0, 4.21, 19.98], [1.75, 3.2, 21.41], [0.0, 6.23, 21.41], [5.55, 3.2, 21.41], [3.65, 6.32, 21.47], [0.0, 4.25, 24.36], [5.53, 1.0, 24.6], [3.64, 4.28, 24.57], [1.79, 1.0, 24.6], [0.01, 12.62, 25.92], [5.43, 5.25, 27.38], [0.01, 2.02, 27.39], [1.9, 5.24, 27.41], [3.66, 2.15, 27.56], [3.65, 10.53, 6.64], [1.88, 7.34, 6.59], [7.29, 10.61, 6.59], [5.4, 7.34, 6.59], [7.29, 0.0, 7.98], [1.73, 11.64, 9.44], [3.65, 8.32, 9.45], [5.56, 11.63, 9.44], [0.0, 8.43, 9.55], [0.0, 12.64, 12.53], [5.55, 9.43, 12.59], [0.0, 6.4, 12.59], [1.75, 9.43, 12.59], [7.3, 8.42, 14.02], [1.75, 7.41, 15.45], [7.3, 10.44, 15.45], [5.55, 7.41, 15.45], [3.65, 10.53, 15.51], [7.3, 8.42, 18.49], [1.9, 11.54, 18.55], [3.65, 8.51, 18.55], [5.4, 11.54, 18.55], [3.65, 10.53, 19.98], [5.4, 9.52, 21.41], [3.65, 12.55, 21.41], [1.9, 9.52, 21.41], [0.0, 12.64, 21.47], [3.64, 10.48, 24.37], [1.89, 7.34, 24.64], [0.01, 10.61, 24.58], [5.37, 7.35, 24.6], [3.65, 6.3, 25.94], [1.76, 11.62, 27.46], [3.65, 8.23, 27.58], [5.56, 11.62, 27.45], [0.06, 7.97, 29.23], [3.72, 1.94, 53.89], [6.15, 1.95, 51.8], [2.48, 4.05, 51.81], [1.26, 1.95, 50.1], [4.93, 4.05, 50.09], [3.7, 1.95, 48.38], [0.06, 4.05, 48.38], [2.49, 4.05, 45.99], [6.14, 1.95, 45.99], [4.92, 4.05, 43.61], [1.27, 1.95, 43.61], [0.06, 4.05, 41.93], [3.7, 1.95, 41.93], [2.49, 4.05, 40.25], [6.14, 1.95, 40.25], [1.27, 1.95, 37.87], [4.92, 4.05, 37.87], [3.7, 1.94, 35.57], [0.05, 4.07, 35.57], [6.15, 1.96, 33.84], [2.5, 4.06, 33.83], [1.32, 1.99, 32.2], [4.95, 4.0, 32.2], [0.03, 0.13, 30.0], [3.72, 6.15, 53.89], [6.15, 6.16, 51.8], [2.48, 8.26, 51.81], [1.26, 6.16, 50.1], [4.93, 8.26, 50.09], [3.7, 6.16, 48.38], [0.06, 8.27, 48.38], [2.49, 8.27, 45.99], [6.14, 6.16, 45.99], [4.92, 8.26, 43.61], [1.27, 6.16, 43.61], [0.06, 8.27, 41.93], [3.7, 6.16, 41.93], [2.49, 8.27, 40.25], [6.14, 6.16, 40.25], [1.27, 6.16, 37.87], [4.92, 8.27, 37.87], [3.7, 6.2, 35.54], [0.06, 8.28, 35.52], [6.13, 6.14, 33.8], [2.47, 8.27, 33.78], [1.24, 6.17, 32.13], [4.92, 8.26, 32.06], [3.69, 5.91, 30.0], [3.72, 10.37, 53.89], [6.15, 10.37, 51.8], [2.48, 12.48, 51.81], [1.26, 10.37, 50.1], [4.93, 12.48, 50.09], [3.7, 10.37, 48.38], [0.06, 12.48, 48.38], [2.49, 12.48, 45.99], [6.14, 10.37, 45.99], [4.92, 12.48, 43.61], [1.27, 10.37, 43.61], [0.06, 12.48, 41.93], [3.7, 10.37, 41.93], [2.49, 12.48, 40.25], [6.14, 10.37, 40.25], [1.27, 10.37, 37.87], [4.92, 12.48, 37.87], [3.7, 10.36, 35.53], [0.05, 12.44, 35.55], [6.12, 10.37, 33.8], [2.48, 12.5, 33.83], [1.23, 10.37, 32.06], [4.89, 12.51, 32.15], [3.7, 10.47, 29.88]], "relaxed_positions_A": [[0.0, 4.21, 6.64], [5.53, 1.02, 6.59], [3.65, 4.29, 6.59], [1.76, 1.02, 6.59], [3.65, 6.32, 7.98], [5.38, 5.32, 9.44], [7.29, 2.01, 9.45], [1.91, 5.32, 9.44], [3.65, 2.11, 9.55], [3.65, 6.32, 12.53], [1.9, 3.12, 12.59], [3.65, 0.09, 12.59], [5.4, 3.12, 12.59], [3.65, 2.11, 14.02], [5.4, 1.1, 15.45], [3.65, 4.13, 15.45], [1.9, 1.1, 15.45], [0.0, 4.21, 15.51], [3.65, 2.11, 18.49], [5.55, 5.22, 18.55], [7.3, 2.19, 18.55], [1.75, 5.22, 18.55], [0.0, 4.21, 19.98], [1.75, 3.2, 21.41], [0.0, 6.23, 21.41], [5.55, 3.2, 21.41], [3.65, 6.32, 21.47], [0.0, 4.25, 24.46], [5.54, 1.0, 24.55], [3.65, 4.27, 24.54], [1.78, 1.0, 24.55], [0.01, 12.62, 25.91], [5.43, 5.26, 27.35], [0.01, 2.02, 27.35], [1.89, 5.26, 27.36], [3.66, 2.15, 27.63], [3.65, 10.53, 6.64], [1.88, 7.34, 6.59], [7.29, 10.61, 6.59], [5.4, 7.34, 6.59], [7.29, 0.0, 7.98], [1.73, 11.64, 9.44], [3.65, 8.32, 9.45], [5.56, 11.63, 9.44], [0.0, 8.43, 9.55], [0.0, 12.64, 12.53], [5.55, 9.43, 12.59], [0.0, 6.4, 12.59], [1.75, 9.43, 12.59], [7.3, 8.42, 14.02], [1.75, 7.41, 15.45], [7.3, 10.44, 15.45], [5.55, 7.41, 15.45], [3.65, 10.53, 15.51], [7.3, 8.42, 18.49], [1.9, 11.54, 18.55], [3.65, 8.51, 18.55], [5.4, 11.54, 18.55], [3.65, 10.53, 19.98], [5.4, 9.52, 21.41], [3.65, 12.55, 21.41], [1.9, 9.52, 21.41], [0.0, 12.64, 21.47], [3.66, 10.48, 24.48], [1.91, 7.33, 24.55], [0.01, 10.63, 24.51], [5.38, 7.33, 24.54], [3.65, 6.31, 25.94], [1.77, 11.62, 27.4], [3.65, 8.26, 27.5], [5.55, 11.62, 27.4], [0.03, 7.96, 29.44], [3.71, 1.94, 53.86], [6.15, 1.95, 51.77], [2.47, 4.05, 51.78], [1.25, 1.95, 50.07], [4.93, 4.06, 50.06], [3.7, 1.95, 48.34], [0.05, 4.06, 48.34], [2.48, 4.06, 45.96], [6.13, 1.95, 45.96], [4.92, 4.06, 43.58], [1.27, 1.95, 43.58], [0.05, 4.06, 41.9], [3.7, 1.95, 41.9], [2.48, 4.06, 40.22], [6.13, 1.95, 40.22], [1.27, 1.95, 37.84], [4.92, 4.06, 37.84], [3.71, 1.94, 35.48], [0.06, 4.07, 35.48], [6.16, 1.97, 33.81], [2.51, 4.05, 33.8], [1.31, 1.99, 32.17], [4.95, 4.01, 32.17], [0.01, 0.11, 30.03], [3.71, 6.16, 53.86], [6.15, 6.16, 51.77], [2.47, 8.27, 51.78], [1.25, 6.16, 50.07], [4.93, 8.27, 50.06], [3.7, 6.16, 48.34], [0.05, 8.27, 48.34], [2.48, 8.27, 45.96], [6.13, 6.16, 45.96], [4.92, 8.27, 43.58], [1.27, 6.16, 43.58], [0.05, 8.27, 41.9], [3.7, 6.16, 41.9], [2.48, 8.27, 40.22], [6.13, 6.16, 40.22], [1.27, 6.16, 37.84], [4.92, 8.27, 37.84], [3.7, 6.19, 35.46], [0.05, 8.28, 35.44], [6.13, 6.13, 33.79], [2.46, 8.26, 33.78], [1.24, 6.16, 32.14], [4.91, 8.26, 32.06], [3.67, 5.94, 30.04], [3.71, 10.37, 53.86], [6.15, 10.37, 51.77], [2.47, 12.48, 51.78], [1.25, 10.37, 50.07], [4.93, 12.48, 50.06], [3.7, 10.37, 48.34], [0.05, 12.48, 48.34], [2.48, 12.48, 45.96], [6.13, 10.37, 45.96], [4.92, 12.48, 43.58], [1.27, 10.37, 43.58], [0.05, 12.48, 41.9], [3.7, 10.37, 41.9], [2.48, 12.48, 40.22], [6.13, 10.37, 40.22], [1.27, 10.37, 37.84], [4.92, 12.48, 37.84], [3.69, 10.36, 35.44], [0.05, 12.45, 35.46], [6.11, 10.37, 33.79], [2.47, 12.5, 33.8], [1.22, 10.36, 32.05], [4.89, 12.5, 32.14], [3.69, 10.47, 29.94]], "largest_force_eV_per_A": 0.027}, "notes_on_the_results": {"warnings": ["In the slab of RbNdSe₂, the elements' potentials have shifted from the bulk's by amounts that differ by 0.30 eV, and their mean places its edges.", "RbNdSe₂'s bare levels, and so the dipole, are those of its partly filled plane, and may be far from a real surface's. So may the line-up, where the crystals hardly bond.", "The joined cell has rearranged, moving an atom of Cs in Cs₂ZrCl₆ by 2.1 Å and an atom of Rb in RbNdSe₂ by 4.1 Å, and another search could end elsewhere.", "Alone, the slab of RbNdSe₂ has rearranged, moving an atom of Rb by 4.1 Å, much as in the joined cell. Its bare levels are that slab's, and the work is measured against it."]}, "run_times": ["structure search with the learned potential PET-MAD and D3 (144 atoms): 186 s on 16 vCPUs (AMD EPYC).", "r²SCAN+rVV10 potentials and edges of a bulk crystal in our DFT code, 2 runs (4 to 9 atoms): 5 to 8 s each on 16 vCPUs (AMD EPYC).", "HSE06 band edges of a bulk crystal in our DFT code (9 atoms): 10 s on 16 vCPUs (AMD EPYC).", "HSE06 band edges of a bulk crystal in our DFT code (4 atoms): 32 s on 16 vCPUs (AMD EPYC).", "r²SCAN+rVV10 relaxation of a slab in our DFT code, 3 runs (72 to 144 atoms): 56 to 430 s each on 16 vCPUs (Intel Xeon).", "r²SCAN+rVV10 single point of a slab in our DFT code, 3 runs (72 to 144 atoms): 73 to 360 s each on 16 vCPUs (Intel Xeon)."]}